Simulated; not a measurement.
{"material": "Pm-3m LuPd(110) on F-43m CdS(110)", "family": "metals on semiconductors and insulators", "design": {"substrate": "CdS F-43m", "film": "LuPd", "fit": 1}, "method": "One abrupt interface between two stoichiometric slabs in vacuum, at 0 K, with the film strained to the substrate. Indices are on the axes of each space group's standard setting. Each crystal was relaxed beforehand in r²SCAN+rVV10 in VASP. The learned potential PET-MAD ranked its faces and endings, and with D3 chose the arrangement, and but for magnetic metals and some other magnets set the film's thinning and inner displacements and each slab's far face, which DFT holds as they are. r²SCAN+rVV10 in our DFT code (PAW, 480 eV, dipole correction) relaxed up to 6 Å on each side of the interface, and the same atoms of each slab alone, for up to three pairs of endings. The values are those of the pair with the highest work of separation less the cost of its two cuts, which is the potential's less what the bare slabs gain in DFT. Band edges are those of the unstrained bulk crystals in HSE06, plus any spin–orbit shift from r²SCAN in VASP, lined up by the atoms' potentials in each slab's middle, and followed to the interface along any field there.", "check_against_measurements": {"summary": "The barriers were compared with published measurements on 249 pairs, whatever face was measured and with a pair's two barriers related by its measured gap, and were 0.45 eV off for electrons and 0.53 for holes (root mean square), with the largest misses on wide gaps. Their differences between two substrates under one metal beat predicting none, though for electrons only narrowly without the gaps of over 5 eV, but those between two metals on one substrate didn't: they were 0.44 eV off against 0.38, though 70% of those measured at 0.2 eV or more had the right sign. The works were compared with those of 62 pairs, mostly from liquid drops on ceramics or glass and then raised by 28% (the median by which the solid metals' calculated surface energies exceed their liquids' measured surface tensions), and were 0.76 J/m² too high on average, most of all on nitrides, SiC and diamond, and their differences were worse than predicting none (1.04 against 0.54 J/m²). The dipole is unchecked. Where two metals' barriers were calculated to differ by 0.65 eV or more, the measured difference was typically a third of that, so a ranking of metals is the calculation's, and may not hold in real contacts. The 25 electron barriers that were calculated at 0.6 eV or less, with 1.5 eV or more for holes, were 0.5 eV too low on average. About a fifth of the library was added after this comparison: most of its magnets, ordered alloys and semimetals, every crystal of over 24 atoms, and those with Pr, Nd or a noble gas. Eleven electron barriers with those metals, seven of them Cr's, were then 0.77 eV off, or 0.43 without Cr on BN, which was 2.2 eV too low. Three more were stopped unfinished.", "properties": {"electron barrier": {"bar": "missed, with an error in a change of substrate of 0.63 eV, against a bar of 0.40 and 1.31 for predicting no change", "least_change_taken_as_resolved": "0.65 eV"}, "hole barrier": {"bar": "missed, with an error in a change of substrate of 0.80 eV, against a bar of 0.40 and 1.71 for predicting no change", "least_change_taken_as_resolved": "0.8 eV"}}, "failed": {"a barrier's change between two metals on one substrate": "an error of 0.44 eV, against a bar of 0.40 and 0.38 for predicting no change", "work of separation": "an error in a change of 1.04 J/m², against a bar of 0.45 and 0.54 for predicting no change"}}, "known_limit": "Against measurements of liquid metals on crystals with a gap, this method's works of separation did worse than predicting no change. They are those of ideal, clean faces, and can be many times the measured ones, above all on diamond, SiC and nitrides. Where our DFT code holds a lanthanide's 4f shell in the core, it uses pslibrary's PAW files with an added f projector. That projector was set by agreement with VASP, so a repeat in VASP isn't wholly independent. Our DFT code often warns that a k-mesh, which is shifted off Γ, lacks the crystal's symmetry. For 107 bulk crystals with that warning, the HSE06 gaps were within 0.1 eV of VASP's. Its effect on the slabs is untested.", "warnings": ["The 4f electrons of Lu are held in the core, as for a trivalent atom, by pslibrary's PAW files with an added f projector that was set by agreement with VASP.", "Nothing tests how far the two crystals would react in time, or whether this interface could be grown. Other faces, endings or oxygen contents can give very different values."], "caution": "Some of these results are doubtful; see the notes after them.", "substrate": {"formula": "CdS", "space_group": "F-43m", "lattice_lengths_A": [5.862, 5.862, 5.862], "face": "(110)", "cells_in_the_ending": 1, "outer_planes_before_relaxing": "CdS, CdS at 2.1 Å", "on_the_relaxed_bare_face": "each element's outermost atom lies at a depth of 0.0 Å for S and 0.7 Å for Cd", "hse06_gap_eV": 2.11, "r2scan_rvv10_gap_without_spin_orbit_coupling_eV": 1.5, "spin_orbit_coupling_included": true, "bare_ionisation_energy_eV": 6.69, "bare_electron_affinity_eV": 4.58}, "film": {"formula": "LuPd", "space_group": "Pm-3m", "lattice_lengths_A": [3.395, 3.395, 3.395], "face": "(110)", "cells_in_the_ending": 1, "outer_planes_before_relaxing": "LuPd, LuPd at 2.4 Å", "on_the_relaxed_bare_face": "each element's outermost atom lies at a depth of 0.0 Å for Lu and 0.3 Å for Pd", "note": "The lattice lengths are the unstrained crystal's, and the bare levels the strained film's.", "bare_work_function_eV": 3.53}, "fit": "3 cells of LuPd(110) on 2 of CdS(110), with [1-11] along [001], in 48.6 Å² and 74 atoms; the film is strained by −0.3% and −0.3% in the plane and +0.5% along its normal", "values": {"electron_barrier_eV": -0.14, "hole_barrier_eV": 2.25, "work_of_separation_J_per_m2": 1.74, "shortest_distance_across_A": 2.56, "interface_dipole_eV": -0.92}, "standard_errors": {"electron_barrier_eV": 0.2, "hole_barrier_eV": 0.2, "interface_dipole_eV": 0.2}, "definitions": {"electron_barrier_eV": "The substrate's conduction edge less the Fermi level.", "hole_barrier_eV": "The Fermi level less the substrate's valence edge.", "work_of_separation_J_per_m2": "The energy to part the interface into two relaxed slabs, with the film still strained.", "shortest_distance_across_A": "The shortest distance between an atom of the substrate and one of the film.", "interface_dipole_eV": "How far joining raises the film's levels against the substrate's, from where a common vacuum level puts them.", "standard_errors": "Rough allowances for tied endings, a field in a slab, charge in r²SCAN's bands or a semimetal's gap on the k-mesh. They aren't statistical, and leave out the method's own error."}, "search": ["the learned potential PET-MAD, with D3's dispersion, relaxed 32 placings, and has a work of separation of 1.88 J/m² for this one", "CdS ends, before relaxing and in one cell of its face, in CdS, CdS at 2.1 Å", "LuPd ends, before relaxing and in one cell of its face, in LuPd, LuPd at 2.4 Å"], "other_endings": [], "bonding": "shortest distance across 2.56 Å (Pd–S, the film's atom first); contacts within 1.17 times their covalent radii and 0.7 Å of both atoms' shortest: Pd–S 2.1 per nm² at 2.56 Å, Pd–Cd 4.1 per nm² at 2.60–2.73 Å, Lu–S 8.2 per nm² at 2.70–2.76 Å, Lu–Cd 6.2 per nm² at 3.10–3.20 Å", "structure": {"cell_A": [[0.0, 5.862, 0.0], [-8.29, 0.0, 0.0], [0.0, 0.0, 46.08]], "symbols": "Cd S Cd S Cd S Cd S Cd S Cd S Cd S Cd S Cd S Cd S Cd S Cd S Cd S Cd S Cd S Cd S Cd S Cd S Cd S Cd S Cd S Cd S Lu Pd Lu Pd Lu Pd Lu Pd Lu Pd Lu Pd Lu Pd Lu Pd Lu Pd Lu Pd Lu Pd Lu Pd Lu Pd Lu Pd Lu Pd", "substrate_atoms": 44, "positions_from_the_learned_potential_A": [[-4.14, 0.44, 7.26], [-2.06, 1.59, 6.61], [-2.07, 2.96, 8.7], [-4.14, 4.42, 8.87], [-4.14, 0.05, 10.94], [-2.07, 1.51, 10.84], [-2.07, 2.93, 12.95], [-4.15, 4.4, 12.95], [-4.15, 0.0, 15.02], [-2.07, 1.47, 15.02], [-2.07, 2.93, 17.09], [-4.15, 4.4, 17.09], [-4.15, 0.0, 19.17], [-2.07, 1.47, 19.17], [-2.07, 2.93, 21.24], [-4.15, 4.4, 21.24], [-4.1, 0.09, 23.23], [-2.05, 1.54, 23.39], [-2.05, 2.84, 25.57], [-4.09, 4.33, 25.19], [-4.39, 4.85, 27.57], [-2.3, 1.49, 27.8], [-8.28, 0.44, 7.26], [-6.21, 1.59, 6.61], [-6.21, 2.96, 8.7], [-8.28, 4.42, 8.87], [-8.29, 0.05, 10.94], [-6.21, 1.51, 10.84], [-6.22, 2.93, 12.95], [0.0, 4.4, 12.95], [0.0, 0.0, 15.02], [-6.22, 1.47, 15.02], [-6.22, 2.93, 17.09], [0.0, 4.4, 17.09], [0.0, 0.0, 19.17], [-6.22, 1.47, 19.17], [-6.22, 2.93, 21.24], [0.0, 4.4, 21.24], [-0.07, 5.86, 23.26], [-6.25, 1.42, 23.28], [-6.27, 3.05, 25.16], [-0.07, 4.46, 25.38], [-7.87, 5.74, 27.52], [-6.3, 2.05, 27.53], [-4.52, 1.54, 39.47], [-4.52, 4.47, 39.2], [-3.13, 3.5, 36.98], [-5.9, 2.52, 37.12], [-4.51, 1.55, 34.62], [-4.51, 4.48, 34.62], [-3.15, 3.46, 32.26], [-5.89, 2.51, 31.98], [-4.48, 1.64, 29.44], [-4.55, 4.55, 30.13], [-7.28, 3.5, 39.47], [-7.29, 0.56, 39.2], [-5.9, 5.45, 36.98], [-0.37, 4.48, 37.12], [-7.27, 3.51, 34.62], [-7.27, 0.58, 34.62], [-5.91, 5.47, 32.31], [-0.41, 4.42, 32.08], [-7.25, 3.46, 29.6], [-7.23, 0.49, 30.1], [-1.76, 5.45, 39.47], [-1.76, 2.52, 39.2], [-0.37, 1.55, 36.98], [-3.14, 0.57, 37.12], [-1.75, 5.46, 34.62], [-1.75, 2.53, 34.62], [-0.36, 1.54, 32.25], [-3.13, 0.56, 32.1], [-1.79, 5.48, 29.7], [-1.69, 2.61, 29.99]], "relaxed_positions_A": [[-4.14, 0.44, 7.26], [-2.06, 1.59, 6.61], [-2.07, 2.96, 8.7], [-4.14, 4.42, 8.87], [-4.14, 0.05, 10.94], [-2.07, 1.51, 10.84], [-2.07, 2.93, 12.95], [-4.15, 4.4, 12.95], [-4.15, 0.0, 15.02], [-2.07, 1.47, 15.02], [-2.07, 2.93, 17.09], [-4.15, 4.4, 17.09], [-4.15, 0.0, 19.17], [-2.07, 1.47, 19.17], [-2.07, 2.93, 21.24], [-4.15, 4.4, 21.24], [-4.1, 0.07, 23.26], [-2.06, 1.54, 23.38], [-2.07, 2.83, 25.61], [-4.11, 4.34, 25.23], [-4.56, 4.99, 27.58], [-2.28, 1.46, 27.81], [-8.28, 0.44, 7.26], [-6.21, 1.59, 6.61], [-6.21, 2.96, 8.7], [-8.28, 4.42, 8.87], [-8.29, 0.05, 10.94], [-6.21, 1.51, 10.84], [-6.22, 2.93, 12.95], [0.0, 4.4, 12.95], [0.0, 0.0, 15.02], [-6.22, 1.47, 15.02], [-6.22, 2.93, 17.09], [0.0, 4.4, 17.09], [0.0, 0.0, 19.17], [-6.22, 1.47, 19.17], [-6.22, 2.93, 21.24], [0.0, 4.4, 21.24], [-0.08, 5.86, 23.29], [-6.25, 1.41, 23.27], [-6.26, 3.01, 25.21], [-0.08, 4.42, 25.36], [-7.95, 5.76, 27.52], [-6.25, 1.97, 27.55], [-4.49, 1.56, 39.48], [-4.49, 4.48, 39.21], [-3.1, 3.51, 36.98], [-5.86, 2.54, 37.12], [-4.48, 1.57, 34.62], [-4.48, 4.5, 34.62], [-3.1, 3.48, 32.26], [-5.86, 2.51, 32.0], [-4.44, 1.68, 29.51], [-4.52, 4.54, 30.14], [-7.25, 3.51, 39.48], [-7.25, 0.58, 39.21], [-5.86, 5.47, 36.98], [-0.34, 4.49, 37.12], [-7.24, 3.52, 34.62], [-7.24, 0.59, 34.62], [-5.89, 5.46, 32.27], [-0.38, 4.4, 32.07], [-7.24, 3.45, 29.61], [-7.25, 0.51, 30.09], [-1.72, 5.47, 39.48], [-1.73, 2.53, 39.21], [-0.34, 1.56, 36.98], [-3.1, 0.58, 37.12], [-1.71, 5.48, 34.62], [-1.71, 2.54, 34.62], [-0.33, 1.54, 32.24], [-3.14, 0.58, 32.13], [-1.8, 5.45, 29.75], [-1.64, 2.62, 30.0]], "largest_force_eV_per_A": 0.038}, "notes_on_the_results": {"warnings": ["The Fermi level has reached r²SCAN's own conduction band, whose carriers hold it back, so the barriers are less sure. The edges are read just behind the relaxed atoms.", "A negative barrier's size isn't reliable, since the edges were corrected after the charge had settled, and the k-mesh misses the band's extremum. It means that there is little or no barrier, and that the other is about the gap."]}, "run_times": ["structure search with the learned potential PET-MAD and D3 (74 atoms): 252 s on 16 vCPUs (AMD EPYC).", "r²SCAN+rVV10 potentials and edges of a bulk crystal in our DFT code (2 atoms): 13 s on 16 vCPUs (Intel Xeon).", "HSE06 band edges of a bulk crystal in our DFT code (2 atoms): 7 s on 16 vCPUs (Intel Xeon).", "r²SCAN+rVV10 relaxation of a slab in our DFT code, 2 runs (30 to 74 atoms): 330 to 1,283 s each on 16 vCPUs (Intel Xeon).", "r²SCAN+rVV10 single point of a slab in our DFT code, 2 runs (30 to 74 atoms): 72 to 717 s each on 16 vCPUs (Intel Xeon).", "r²SCAN+rVV10 relaxation of a slab in our DFT code (44 atoms): 21 s on 16 vCPUs (AMD EPYC).", "r²SCAN+rVV10 single point of a slab in our DFT code (44 atoms): 42 s on 16 vCPUs (AMD EPYC)."]}